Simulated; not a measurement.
{"series": "Wet etching by F⁻ with NH₄⁺, with 3 further water molecules: SiF–NHSiH₃, with F or NHSiH₃ on the centre", "what_changes": "the number of NHSiH₃ groups on the centre", "about": "These values are gathered from the members' own records, and the series may have further members that aren't given here. A pair of members is compared in the methods that have both. The methods disagree on it if two put it in opposite orders, each by more than any stated margin, and it's otherwise too close to tell if one is within that margin. Signs are counted likewise. A percentage is null where the mean size is within the margin. Agreement between methods doesn't show that they're right.", "quantities": [{"quantity": "the free-energy barrier at 25 °C, in kJ/mol, as the largest rise from the separate reactants, their complex or an intermediate", "methods_and_checks": ["Each cluster is a free molecule, whose name gives the bond that breaks after a dash, or as atoms 1 and 2 of its SMILES, and one step's rate isn't a film's etch rate. The functionals' values are def2-TZVPD single points by PySCF 2.15.1, in SMD water unless another continuum is named, on B3LYP-D4's structures, which a learned potential proposed, and with B3LYP-D4's vibrations. Any CCSD(T) is Psi4 1.11's DLPNO, with MP2's correction to the basis limit and ωB97M-V's solvation. The separate reactants are the cluster alone, and the etchant with its waters, each at 1 mol/L but for water, which is pure. Every method's barrier is along the path whose top is the lowest found by ωB97M-V, though it may start from a minimum beside that path, and every method's highest free energy is on that same path, which needn't be the lowest by the other methods. These calculations missed their check against measurements. ωB97M-V's barriers are 13 kJ/mol (17%) off on average for molecules in water, and order 49 of 53 clearly different pairs rightly, but its differences are about as far off as the measured ones are large. Against films' etch rates it's 27 kJ/mol (30%) off for Si, Ge and their compounds, and 44 (54%) too low for metals' oxides. It orders only 24 of 35 clear pairs of films rightly, and wrongly makes nitride faster than silica in dilute HF, and Ge slower than Si in H₂O₂.", "The etchant's parts start together, and the cost of bringing them together from a dilute bath is left out."], "members": [{"member": "SiF₃–NHSiH₃", "note": "Associative. Its zero leaves out the coming together of F⁻ and NH₄⁺ from a dilute bath, whose free energy is −6 kJ/mol by ωB97M-V at 1 mol/L, from three waters round each.", "ωB97M-V": 37.3, "PBE0-D3(BJ)": 42.2, "r²SCAN-D4": 38.6, "LC-ωPBE-D3(BJ)": 39.8, "CCSD(T)": 43.3, "ωB97M-V in C-PCM": 35.6}, {"member": "Si(NHSiH₃)F₂–NHSiH₃", "note": "Associative. Its zero leaves out the coming together of F⁻ and NH₄⁺ from a dilute bath, whose free energy is −6 kJ/mol by ωB97M-V at 1 mol/L, from three waters round each. Its record lists a doubt.", "ωB97M-V": 52.1, "PBE0-D3(BJ)": 59.4, "r²SCAN-D4": 54.2, "LC-ωPBE-D3(BJ)": 60.7, "ωB97M-V in C-PCM": 51.5}, {"member": "Si(NHSiH₃)₂F–NHSiH₃", "note": "Associative. Its zero leaves out the coming together of F⁻ and NH₄⁺ from a dilute bath, whose free energy is −6 kJ/mol by ωB97M-V at 1 mol/L, from three waters round each.", "ωB97M-V": 54.7, "PBE0-D3(BJ)": 57.4, "r²SCAN-D4": 49.3, "LC-ωPBE-D3(BJ)": 62.8, "ωB97M-V in C-PCM": 54.1}], "agreement": {"margin": 4.0, "all methods": {"on_each_member's_sign": {"agree": 3, "disagree": 0}, "on_each_pair's_order": {"agree": 2, "disagree": 0, "too_close_to_tell": 1}}, "PBE0-D3(BJ) against ωB97M-V": {"on_each_member's_sign": {"agree": 3, "disagree": 0}, "on_each_pair's_order": {"agree": 2, "disagree": 0, "too_close_to_tell": 1}, "mean_difference": 4.97, "mean_absolute_difference_as_percent_of_the_mean_size": 10.3, "mean_absolute_difference_in_changes_between_members_as_percent_of_their_mean_size": 26.4}, "r²SCAN-D4 against ωB97M-V": {"on_each_member's_sign": {"agree": 3, "disagree": 0}, "on_each_pair's_order": {"agree": 2, "disagree": 0, "too_close_to_tell": 1}, "mean_difference": -0.667, "mean_absolute_difference_as_percent_of_the_mean_size": 6.1, "mean_absolute_difference_in_changes_between_members_as_percent_of_their_mean_size": 43.1}, "LC-ωPBE-D3(BJ) against ωB97M-V": {"on_each_member's_sign": {"agree": 3, "disagree": 0}, "on_each_pair's_order": {"agree": 2, "disagree": 0, "too_close_to_tell": 1}, "mean_difference": 6.4, "mean_absolute_difference_as_percent_of_the_mean_size": 13.3, "mean_absolute_difference_in_changes_between_members_as_percent_of_their_mean_size": 35.1}, "ωB97M-V in C-PCM against ωB97M-V": {"on_each_member's_sign": {"agree": 3, "disagree": 0}, "on_each_pair's_order": {"agree": 2, "disagree": 0, "too_close_to_tell": 1}, "mean_difference": -0.967, "mean_absolute_difference_as_percent_of_the_mean_size": 2.0, "mean_absolute_difference_in_changes_between_members_as_percent_of_their_mean_size": 6.3}}}, {"quantity": "the path's highest free energy above the separate reactants at 25 °C, in kJ/mol", "methods_and_checks": ["Each cluster is a free molecule, whose name gives the bond that breaks after a dash, or as atoms 1 and 2 of its SMILES, and one step's rate isn't a film's etch rate. The functionals' values are def2-TZVPD single points by PySCF 2.15.1, in SMD water unless another continuum is named, on B3LYP-D4's structures, which a learned potential proposed, and with B3LYP-D4's vibrations. Any CCSD(T) is Psi4 1.11's DLPNO, with MP2's correction to the basis limit and ωB97M-V's solvation. The separate reactants are the cluster alone, and the etchant with its waters, each at 1 mol/L but for water, which is pure. Every method's barrier is along the path whose top is the lowest found by ωB97M-V, though it may start from a minimum beside that path, and every method's highest free energy is on that same path, which needn't be the lowest by the other methods. These calculations missed their check against measurements. ωB97M-V's barriers are 13 kJ/mol (17%) off on average for molecules in water, and order 49 of 53 clearly different pairs rightly, but its differences are about as far off as the measured ones are large. Against films' etch rates it's 27 kJ/mol (30%) off for Si, Ge and their compounds, and 44 (54%) too low for metals' oxides. It orders only 24 of 35 clear pairs of films rightly, and wrongly makes nitride faster than silica in dilute HF, and Ge slower than Si in H₂O₂.", "The etchant's parts start together, and the cost of bringing them together from a dilute bath is left out."], "members": [{"member": "SiF₃–NHSiH₃", "ωB97M-V": 30.0, "PBE0-D3(BJ)": 29.8, "r²SCAN-D4": 24.8, "LC-ωPBE-D3(BJ)": 33.9, "CCSD(T)": 34.4, "ωB97M-V in C-PCM": 29.3}, {"member": "Si(NHSiH₃)F₂–NHSiH₃", "ωB97M-V": 50.8, "PBE0-D3(BJ)": 59.4, "r²SCAN-D4": 51.0, "LC-ωPBE-D3(BJ)": 60.7, "ωB97M-V in C-PCM": 44.0}, {"member": "Si(NHSiH₃)₂F–NHSiH₃", "ωB97M-V": 54.7, "PBE0-D3(BJ)": 57.4, "r²SCAN-D4": 49.3, "LC-ωPBE-D3(BJ)": 62.8, "ωB97M-V in C-PCM": 54.1}], "agreement": {"margin": 4.0, "all methods": {"on_each_member's_sign": {"agree": 3, "disagree": 0}, "on_each_pair's_order": {"agree": 2, "disagree": 0, "too_close_to_tell": 1}}, "PBE0-D3(BJ) against ωB97M-V": {"on_each_member's_sign": {"agree": 3, "disagree": 0}, "on_each_pair's_order": {"agree": 2, "disagree": 0, "too_close_to_tell": 1}, "mean_difference": 3.7, "mean_absolute_difference_as_percent_of_the_mean_size": 8.5, "mean_absolute_difference_in_changes_between_members_as_percent_of_their_mean_size": 35.6}, "r²SCAN-D4 against ωB97M-V": {"on_each_member's_sign": {"agree": 3, "disagree": 0}, "on_each_pair's_order": {"agree": 2, "disagree": 0, "too_close_to_tell": 1}, "mean_difference": -3.47, "mean_absolute_difference_as_percent_of_the_mean_size": 8.0, "mean_absolute_difference_in_changes_between_members_as_percent_of_their_mean_size": 22.7}, "LC-ωPBE-D3(BJ) against ωB97M-V": {"on_each_member's_sign": {"agree": 3, "disagree": 0}, "on_each_pair's_order": {"agree": 2, "disagree": 0, "too_close_to_tell": 1}, "mean_difference": 7.3, "mean_absolute_difference_as_percent_of_the_mean_size": 16.2, "mean_absolute_difference_in_changes_between_members_as_percent_of_their_mean_size": 24.3}, "ωB97M-V in C-PCM against ωB97M-V": {"on_each_member's_sign": {"agree": 3, "disagree": 0}, "on_each_pair's_order": {"agree": 2, "disagree": 0, "too_close_to_tell": 1}, "mean_difference": -2.7, "mean_absolute_difference_as_percent_of_the_mean_size": 6.0, "mean_absolute_difference_in_changes_between_members_as_percent_of_their_mean_size": 25.1}}}]}